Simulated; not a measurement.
{"formula": "Pt2Cm5O12", "space_group": "C2/m", "property": "Bader charges", "method": {"name": "r²SCAN, with Bader's analysis of the density", "program": "our DFT code", "known_error": "In our tests on over 100 crystals, our DFT code's and VASP's mean charges of an element differed by 0.01 e in the median, and by about 0.3 e at most, in perchlorates, where our DFT code's match a calculation with all the electrons."}, "notes": ["Sites are numbered by element in the order of the structure's list, and are given only where an element's atoms differ by 0.05 e or more.", "A Bader charge is not an oxidation state: in a salt it's usually smaller, and in an alloy it also counts how the atoms share the space.", "Our own script averages the atoms' charges, and gives any maximum of the density on a bond between two like atoms of a non-metal or metalloid to those atoms.", "Electrons between the atoms, as in an electride, count as an atom's unless the density has a maximum there.", "The values leave out spin–orbit coupling.", "The remaining notes are on the crystal's structure and ground state.", "Nearly all the compounds of Cm from which the hull is built are copies of like elements' compounds, so a missing competing phase is likelier than usual.", "Without a U, r²SCAN can turn an insulating oxide or halide with moments into a metal.", "r²SCAN can choose the wrong magnetic order in a metal."], "caution": "The crystal's structure or ground state is in some doubt; see the notes after the results.", "values": {"mean_charges_e": {"Pt": 1.62, "Cm": 2.17, "O": -1.17}, "charges_of_unlike_sites_e": {"Cm1": 2.22, "Cm2": 2.15, "Cm3": 2.17, "O1": -1.0, "O2": -1.04, "O3": -1.33, "O4": -1.17}, "mean_basin_volumes_Å3": {"Pt": 12.2, "Cm": 17.1, "O": 13.3}}, "structure": {"cell": {"a": 12.675, "b": 6.025, "c": 7.377, "beta": 107.04}, "sites": [["Pt", "4g", 0, 0.2473, 0], ["Cm", "2c", 0, 0, 0.5], ["Cm", "4i", 0.3036, 0, 0.6427], ["Cm", "4i", 0.3056, 0, 0.1625], ["O", "4i", 0.0008, 0, 0.82], ["O", "4i", 0.4999, 0, 0.1828], ["O", "8j", 0.151, 0.2485, 0.5719], ["O", "8j", 0.1655, 0.2622, 0.0858]], "relaxed_in": "r²SCAN", "starting_structure": "a guess, made by putting other elements into another crystal's structure, with its cell estimated from like compounds, by learned potentials and a fit to DFT's volumes"}, "ground_state": {"method": "r²SCAN", "program": "our DFT code", "energy_above_hull_meV_per_atom": 0, "magnetic_order": "antiferromagnetic", "kind_of_order_is_decided_in_this_method": false}, "notes_on_the_results": {"notes": ["The remaining notes are on the crystal's structure and ground state.", "The magnetic order is undecided, since the lowest states are too close to rank with confidence."]}, "run_times": {"this_property": ["Our DFT code, r²SCAN single point with Bader charges (38 atoms, 168 k-points, spin-polarised): 5.5 min on 16 vCPUs (Intel Xeon)."]}}